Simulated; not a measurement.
{"property": "ideal tensile strength", "host": "W", "host_structure": "bcc", "load": "tension along [1 0 0]", "guest": "Ta on 1 of 16 W sites", "cell": "W15Ta", "series": ["The ideal strength of bcc W in tension along [1 0 0], with a guest on 1 of 16 W sites", "The ideal strength of bcc W in tension along [1 0 0], by its share of Ta on W sites"], "definition": "The crystal is stretched along [1 0 0], which is z, with its atoms and the other five stresses relaxed. The x axis is along [0 1 0]. The guests form an ordered, neutral superlattice, whether or not so much would dissolve. Its planes of guests can set the peak, so a random solution's strength may be quite different. The ideal strength is the first peak of the true stress against the engineering strain, along a path that keeps the cell's periodicity and the symmetry that the load leaves. It is an upper bound for a crystal with no defects, and real ones usually fail far below it.", "method": "r²SCAN, PBEsol and RPBE each relaxed the crystal and followed its own path, in VASP 6.6.1 (a patched build), in a cell of 16 atoms with 432 k-points and Methfessel–Paxton smearing of 0.2 eV. All values are from plane waves to 600 eV and the PAW datasets W_sv_GW and Ta_sv_GW. Stresses were corrected for the basis's Pulay stress. An optimiser of ours relaxed whatever the load's symmetry leaves free, until what was left should change the stress by about 1% or 0.02 GPa, though a point, even the peak, can be some 6% high where the crystal is about to give way. The highest point was then nudged, within that symmetry, and relaxed again more tightly. A fall of under 2% or 0.12 GPa isn't counted as a peak. The peak is the highest calculated point, so its strain can be off by half a step, and its stress can be about 2% low. The runs had no spin, and at the highest stress a start from parallel moments found no lower state. With no load, the cell was also relaxed from a shake, which found nothing over 0.015 eV lower. The pure host's path, on its own usual k-mesh, was tested near its highest stress, and further back if it was unstable there. The test took the phonons by finite displacements (Phonopy), at the 32 wavevectors of a supercell of 32 atoms with 216 k-points, and long waves in every direction from the elastic constants under that stress. It misses instabilities at other wavevectors, and any that has healed by that strain. Wavevectors are in the conventional cell's reciprocal vectors. There is no spin–orbit coupling, zero-point motion or temperature.", "known_errors": "Values of this sort haven't been checked against measurements. In a sample of cases, a finer k-mesh with less smearing moved most peaks by under 1%, but several metals' by up to 7%. Where a curve pauses, the mesh can also decide whether that pause counts as the first peak, and so change the value severalfold. Single points in a second code, our DFT code, on the same structures gave most peak stresses within 2%, and all over 1 GPa within 6%. A metal's first slope is less certain than its peak. In tests of a metal with a guest, the finer mesh moved changes from the pure host of under 20% by up to 2 percentage points, so a smaller change means little.", "peak_stress_GPa": {"r2SCAN": 32.7, "PBEsol": 30.2, "RPBE": 27.8}, "strain_at_the_peak_percent": {"r2SCAN": 17.5, "PBEsol": 15.0, "RPBE": 15.0}, "how_the_path_ends": {"r2SCAN, PBEsol and RPBE": "The stress passes through a smooth peak."}, "earlier_instability": "Whether a distortion that the path forbids sets in earlier wasn't tested. In r²SCAN, in the pure host, no tested phonon or long wave is clearly unstable at a strain of 12.5%, where the stress is 96% of its highest.", "pure_host_peak_stress_on_the_same_k_points_GPa": {"r2SCAN": 32.3, "PBEsol": 29.8, "RPBE": 27.4}, "agreement_on_the_change": "Every method is within 2 percentage points of zero.", "unstrained_crystal": {"space_group": "Pm-3m (221)", "conventional_cell_to_which_the_indices_refer_as_a_mean_over_the_supercell": {"r2SCAN": {"a_ang": 3.174}, "PBEsol": {"a_ang": 3.16}, "RPBE": {"a_ang": 3.203}}, "volume_that_the_guest_adds_good_to_about_1_r2SCAN_ang3": 1.7, "structure_r2SCAN": {"cell_ang": [[0.0, 6.348, 0.0], [6.348, 0.0, 0.0], [0.0, 0.0, -6.348]], "atoms_ang": ["W 1.594 4.753 -4.753", "W 4.753 1.594 -4.753", "W 0.000 0.000 -3.174", "W 1.594 1.594 -1.594", "W 3.174 0.000 0.000", "W 0.000 3.174 0.000", "W 1.594 1.594 -4.753", "W 3.174 3.174 -3.174", "W 4.753 1.594 -1.594", "W 1.594 4.753 -1.594", "W 3.174 3.174 0.000", "W 4.753 4.753 -4.753", "W 0.000 3.174 -3.174", "W 3.174 0.000 -3.174", "W 4.753 4.753 -1.594", "Ta 0.000 0.000 0.000"]}}, "path_r2SCAN": {"columns": ["strain_percent", "stress_GPa", "energy_meV_per_atom", "volume_change_percent", "strain_along_x_percent", "strain_along_y_percent", "the_W–W_bond_that_stretches_most_ang"], "rows": ["0.0 | 0.0 | 0.0 | 0.0 | 0.0 | 0.0 | 3.189", "1.0 | 4.46 | 2.2 | 0.5 | -0.3 | -0.3 | 3.222", "2.5 | 10.5 | 13.4 | 1.2 | -0.6 | -0.6 | 3.271", "5.0 | 18.6 | 49.5 | 2.2 | -1.3 | -1.3 | 3.354", "7.5 | 24.9 | 102.0 | 3.3 | -2.0 | -2.0 | 3.437", "10.0 | 29.2 | 166.8 | 4.1 | -2.7 | -2.7 | 3.522", "12.5 | 31.3 | 237.9 | 4.8 | -3.5 | -3.5 | 3.613", "15.0 | 32.5 | 311.6 | 5.3 | -4.3 | -4.3 | 3.711", "17.5 | 32.7 | 385.7 | 5.7 | -5.2 | -5.2 | 3.824", "18.8 | 32.3 | 422.0 | 5.8 | -5.6 | -5.6 | 3.876", "20.0 | 31.2 | 457.2 | 5.8 | -6.1 | -6.1 | 3.934"]}, "path_PBEsol_strain_percent_and_stress_GPa": "0.0 0.06; 1.0 4.14; 2.5 9.88; 5.0 18.0; 7.5 24.1; 10.0 28.1; 12.5 29.7; 15.0 30.2; 17.5 29.9; 20.0 26.8", "path_RPBE_strain_percent_and_stress_GPa": "0.0 0.0; 1.0 3.9; 2.5 9.2; 5.0 16.4; 7.5 21.9; 10.0 25.5; 12.5 27.0; 15.0 27.8; 17.5 27.7; 20.0 25.4", "at_the_highest_stress_r2SCAN": {"space_group": "P4/mmm (123)", "stresses_xx_yy_zz_yz_xz_xy_GPa_tension_positive": [0.0, 0.0, 32.7, 0.0, 0.0, 0.0], "bonds_in_the_cell_with_their_lengths_unstrained_and_here_ang": ["4 W–W: 3.19 to 3.82", "2 W–Ta: 3.17 to 3.73", "6 W–W: 3.17 to 3.73", "4 W–W: 3.16 to 3.63", "8 W–W: 2.74 to 2.85", "16 W–W: 2.75 to 2.86", "8 W–Ta: 2.76 to 2.87", "4 more sets", "4 W–Ta: 3.17 to 3.01", "8 W–W: 3.16 to 3.00", "8 W–W: 3.19 to 3.02"], "structure": {"cell_ang": [[0.0, 6.02, 0.0], [6.02, 0.0, 0.0], [0.0, 0.0, -7.458]], "atoms_ang": ["W 1.511 4.509 -5.546", "W 4.509 1.511 -5.546", "W 0.000 0.000 -3.729", "W 1.511 1.511 -1.912", "W 3.010 0.000 0.000", "W 0.000 3.010 0.000", "W 1.511 1.511 -5.546", "W 3.010 3.010 -3.729", "W 4.509 1.511 -1.912", "W 1.511 4.509 -1.912", "W 3.010 3.010 0.000", "W 4.509 4.509 -5.546", "W 0.000 3.010 -3.729", "W 3.010 0.000 -3.729", "W 4.509 4.509 -1.912", "Ta 0.000 0.000 0.000"]}}, "run_times": ["r²SCAN relaxation of the crystal, in VASP, 2 runs (1 atoms): 32 to 237 s each on 16 vCPUs (AMD EPYC).", "r²SCAN relaxations of the crystal with its guest, in VASP (16 atoms): 826 s on 32 vCPUs (AMD EPYC).", "r²SCAN relaxations along the path, in VASP, 3 runs (16 atoms): 969 to 1,264 s each on 32 vCPUs (AMD EPYC, Intel Xeon).", "r²SCAN relaxations along the path, in VASP, 2 runs (1 atoms): 268 to 558 s each on 16 vCPUs (AMD EPYC, Intel Xeon).", "r²SCAN phonons and stiffness of the unstrained crystal, in VASP (32 atoms): 3,227 s on 32 vCPUs (AMD EPYC).", "r²SCAN phonons and stiffness of the strained crystal, in VASP (32 atoms): 3,021 s on 32 vCPUs (AMD EPYC).", "r²SCAN single point at the peak, and a trial of moments, in VASP (16 atoms): 1,057 s on 32 vCPUs (AMD EPYC).", "PBEsol relaxation of the crystal, in VASP (16 atoms): 241 s on 32 vCPUs (Intel Xeon).", "PBEsol relaxations along the path, in VASP, 4 runs (16 atoms): 470 to 1,440 s each on 32 vCPUs (AMD EPYC, Intel Xeon).", "PBEsol relaxation of the crystal, in VASP (1 atoms): 34 s on 16 vCPUs (Intel Xeon).", "PBEsol relaxations along the path, in VASP (1 atoms): 265 s on 16 vCPUs (AMD EPYC).", "RPBE relaxation of the crystal, in VASP (16 atoms): 199 s on 32 vCPUs (AMD EPYC).", "RPBE relaxations along the path, in VASP, 3 runs (16 atoms): 768 to 1,334 s each on 32 vCPUs (AMD EPYC, Intel Xeon).", "RPBE relaxation of the crystal, in VASP (1 atoms): 74 s on 16 vCPUs (AMD EPYC).", "RPBE relaxations along the path, in VASP (1 atoms): 141 s on 16 vCPUs (Intel Xeon)."]}